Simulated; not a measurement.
{"material": "I4₁/amd Sn(101) on P2₁/c ZrO₂(110)", "family": "metals on semiconductors and insulators", "design": {"substrate": "ZrO2", "film": "Sn", "fit": 1}, "method": "One abrupt interface between two stoichiometric slabs in vacuum, at 0 K, with the film strained to the substrate. Indices are on the axes of each space group's standard setting. Each crystal was relaxed beforehand in r²SCAN+rVV10 in VASP. The learned potential PET-MAD ranked its faces and endings, and with D3 chose the arrangement, and but for magnetic metals and some other magnets set the film's thinning and inner displacements and each slab's far face, which DFT holds as they are. r²SCAN+rVV10 in our DFT code (PAW, 480 eV, dipole correction) relaxed up to 6 Å on each side of the interface, and the same atoms of each slab alone, for up to three pairs of endings. The values are those of the pair with the highest work of separation less the cost of its two cuts, which is the potential's less what the bare slabs gain in DFT. Band edges are those of the unstrained bulk crystals in HSE06, plus any spin–orbit shift from r²SCAN in VASP, lined up by the atoms' potentials in each slab's middle, and followed to the interface along any field there.", "check_against_measurements": {"summary": "The barriers were compared with published measurements on 249 pairs, whatever face was measured and with a pair's two barriers related by its measured gap, and were 0.45 eV off for electrons and 0.53 for holes (root mean square), with the largest misses on wide gaps. Their differences between two substrates under one metal beat predicting none, though for electrons only narrowly without the gaps of over 5 eV, but those between two metals on one substrate didn't: they were 0.44 eV off against 0.38, though 70% of those measured at 0.2 eV or more had the right sign. The works were compared with those of 62 pairs, mostly from liquid drops on ceramics or glass and then raised by 28% (the median by which the solid metals' calculated surface energies exceed their liquids' measured surface tensions), and were 0.76 J/m² too high on average, most of all on nitrides, SiC and diamond, and their differences were worse than predicting none (1.04 against 0.54 J/m²). The dipole is unchecked. Where two metals' barriers were calculated to differ by 0.65 eV or more, the measured difference was typically a third of that, so a ranking of metals is the calculation's, and may not hold in real contacts. The 25 electron barriers that were calculated at 0.6 eV or less, with 1.5 eV or more for holes, were 0.5 eV too low on average. About a fifth of the library was added after this comparison: most of its magnets, ordered alloys and semimetals, every crystal of over 24 atoms, and those with Pr, Nd or a noble gas. Eleven electron barriers with those metals, seven of them Cr's, were then 0.77 eV off, or 0.43 without Cr on BN, which was 2.2 eV too low. Three more were stopped unfinished.", "properties": {"electron barrier": {"bar": "missed, with an error in a change of substrate of 0.63 eV, against a bar of 0.40 and 1.31 for predicting no change", "least_change_taken_as_resolved": "0.65 eV"}, "hole barrier": {"bar": "missed, with an error in a change of substrate of 0.80 eV, against a bar of 0.40 and 1.71 for predicting no change", "least_change_taken_as_resolved": "0.8 eV"}}, "failed": {"a barrier's change between two metals on one substrate": "an error of 0.44 eV, against a bar of 0.40 and 0.38 for predicting no change", "work of separation": "an error in a change of 1.04 J/m², against a bar of 0.45 and 0.54 for predicting no change"}}, "known_limit": "Against measurements of liquid metals on crystals with a gap, this method's works of separation did worse than predicting no change. They are those of ideal, clean faces, and can be many times the measured ones, above all on diamond, SiC and nitrides.", "warnings": ["Nothing tests how far the two crystals would react in time, or whether this interface could be grown. Other faces, endings or oxygen contents can give very different values."], "caution": "Some of these results are doubtful; see the notes after them.", "substrate": {"formula": "ZrO2", "space_group": "P2_1/c", "lattice_lengths_A": [5.141, 5.22, 5.318], "face": "(110)", "cells_in_the_ending": 1, "outer_planes_before_relaxing": "ZrO₃, Zr at 0.5 Å, O at 0.8 Å, O at 1.5 Å", "on_the_relaxed_bare_face": "each element's outermost atom lies at a depth of 0.0 Å for O and 0.4 Å for Zr", "hse06_gap_eV": 5.2, "r2scan_rvv10_gap_without_spin_orbit_coupling_eV": 4.13, "spin_orbit_coupling_included": true, "bare_ionisation_energy_eV": 6.92, "bare_electron_affinity_eV": 1.72}, "film": {"formula": "Sn", "space_group": "I4_1/amd", "lattice_lengths_A": [5.836, 5.836, 3.185], "face": "(101)", "cells_in_the_ending": 1, "outer_planes_before_relaxing": "Sn, Sn at 0.7 Å, Sn at 2.8 Å", "note": "The lattice lengths are the unstrained crystal's, and the bare levels the strained film's.", "bare_work_function_eV": 4.31}, "fit": "4 cells of Sn(101) on 2 of ZrO₂(110), with [1-1-1] along [1-11], in 77.4 Å² and 160 atoms; the film is strained by +3.4% and −3.5% in the plane and +0.4% along its normal", "values": {"electron_barrier_eV": 1.31, "hole_barrier_eV": 3.9, "work_of_separation_J_per_m2": 0.75, "shortest_distance_across_A": 2.15, "interface_dipole_eV": 1.29}, "standard_errors": {}, "definitions": {"electron_barrier_eV": "The substrate's conduction edge less the Fermi level.", "hole_barrier_eV": "The Fermi level less the substrate's valence edge.", "work_of_separation_J_per_m2": "The energy to part the interface into two relaxed slabs, with the film still strained.", "shortest_distance_across_A": "The shortest distance between an atom of the substrate and one of the film.", "interface_dipole_eV": "How far joining raises the film's levels against the substrate's, from where a common vacuum level puts them."}, "search": ["the learned potential PET-MAD, with D3's dispersion, relaxed 32 placings, and has a work of separation of 0.79 J/m² for this one", "ZrO₂ ends, before relaxing and in one cell of its face, in ZrO₃, Zr at 0.5 Å, O at 0.8 Å, O at 1.5 Å", "Sn ends, before relaxing and in one cell of its face, in Sn, Sn at 0.7 Å, Sn at 2.8 Å"], "other_endings": [], "bonding": "shortest distance across 2.15 Å (Sn–O, the film's atom first); contacts within 1.17 times their covalent radii and 0.7 Å of both atoms' shortest: Sn–O 3.9 per nm² at 2.15–2.26 Å, Sn–Zr 5.2 per nm² at 3.13–3.35 Å", "structure": {"cell_A": [[4.488, 7.28, 0.0], [-6.149, 7.28, 0.0], [0.0, 0.0, 44.8]], "symbols": "O O O Zr Zr O O Zr Zr O O O O O O Zr Zr O O Zr Zr O O O O O O Zr Zr O O Zr Zr O O O O O O Zr Zr O O Zr Zr O O O O O O Zr Zr O O Zr Zr O O O O O O Zr Zr O O Zr Zr O O O O O O Zr Zr O O Zr Zr O O O O O O Zr Zr O O Zr Zr O O O O O O Zr Zr O O Zr Zr O O O O O O Zr Zr O O Zr Zr O O O Sn Sn Sn Sn Sn Sn Sn Sn Sn Sn Sn Sn Sn Sn Sn Sn Sn Sn Sn Sn Sn Sn Sn Sn Sn Sn Sn Sn Sn Sn Sn Sn Sn Sn Sn Sn Sn Sn Sn Sn", "substrate_atoms": 120, "positions_from_the_learned_potential_A": [[-3.37, 11.45, 7.06], [0.26, 4.27, 7.11], [3.08, 7.17, 7.19], [1.43, 2.59, 7.43], [1.54, 5.93, 7.56], [-4.84, 7.77, 7.39], [-1.07, 9.55, 8.55], [-2.04, 11.36, 8.69], [-1.21, 7.5, 8.84], [-3.71, 9.99, 9.08], [0.06, 5.82, 9.15], [2.69, 5.72, 9.26], [-2.41, 7.93, 10.61], [-5.06, 8.02, 10.69], [-2.05, 10.92, 10.78], [1.44, 6.25, 10.92], [-3.78, 9.68, 11.13], [1.44, 4.22, 11.37], [-0.31, 5.97, 12.1], [-1.19, 7.79, 12.41], [-0.3, 3.96, 12.6], [2.35, 6.59, 12.7], [0.93, 2.19, 12.81], [-2.56, 9.52, 12.87], [-2.42, 11.7, 14.26], [1.07, 4.47, 14.31], [-1.19, 7.35, 14.42], [-3.85, 9.97, 14.53], [2.35, 6.15, 14.72], [-3.85, 7.97, 15.03], [0.53, 2.43, 15.73], [-0.36, 4.26, 16.04], [-5.62, 7.71, 16.24], [-2.96, 10.33, 16.34], [0.93, 5.93, 16.45], [3.59, 5.98, 16.5], [-1.59, 8.16, 17.9], [-4.25, 8.22, 17.95], [-0.36, 3.81, 18.06], [2.3, 6.44, 18.16], [-2.96, 9.89, 18.36], [2.3, 4.44, 18.67], [0.54, 6.18, 19.4], [-5.68, 8.0, 19.65], [0.54, 4.16, 19.83], [3.2, 6.8, 20.0], [-4.39, 9.65, 20.1], [-1.73, 9.74, 20.15], [-1.56, 11.93, 21.54], [1.94, 4.62, 21.54], [-5.69, 7.6, 21.72], [-2.99, 10.19, 21.8], [3.22, 6.35, 22.01], [-3.02, 8.18, 22.33], [1.41, 2.64, 23.12], [0.52, 4.49, 23.21], [-4.73, 7.84, 23.45], [-2.06, 10.56, 23.61], [1.73, 6.15, 23.5], [-1.68, 13.48, 23.78], [-2.54, 4.17, 7.06], [-0.57, 11.55, 7.11], [-2.24, 7.17, 7.19], [0.6, 9.86, 7.43], [-3.78, 5.93, 7.56], [0.47, 7.77, 7.39], [-0.24, 2.27, 8.55], [-1.21, 4.09, 8.69], [4.11, 7.5, 8.84], [1.6, 9.99, 9.08], [-0.77, 13.1, 9.15], [-2.62, 5.72, 9.26], [2.91, 7.93, 10.61], [0.26, 8.02, 10.69], [-1.22, 3.64, 10.78], [-3.87, 6.25, 10.92], [1.54, 9.68, 11.13], [0.61, 11.5, 11.37], [-1.14, 13.25, 12.1], [-0.36, 0.51, 12.41], [-1.14, 11.24, 12.6], [-2.96, 6.59, 12.7], [0.1, 9.46, 12.81], [-1.73, 2.24, 12.87], [-1.59, 4.42, 14.26], [0.24, 11.75, 14.31], [4.13, 7.35, 14.42], [1.47, 9.97, 14.53], [-2.96, 6.15, 14.72], [1.47, 7.97, 15.03], [-0.31, 9.71, 15.73], [-1.19, 11.53, 16.04], [-0.3, 7.71, 16.24], [-2.13, 3.06, 16.34], [-4.39, 5.93, 16.45], [-1.73, 5.98, 16.5], [3.73, 8.16, 17.9], [1.07, 8.22, 17.95], [-1.19, 11.09, 18.06], [-3.02, 6.44, 18.16], [-2.13, 2.61, 18.36], [-3.02, 4.44, 18.67], [-4.78, 6.18, 19.4], [-0.37, 8.0, 19.64], [-0.29, 11.44, 19.84], [-2.13, 6.8, 20.0], [0.93, 9.67, 20.11], [-0.9, 2.46, 20.16], [-0.73, 4.66, 21.51], [-3.4, 4.64, 21.58], [-0.41, 7.65, 21.69], [-2.14, 2.94, 21.83], [-2.12, 6.35, 22.04], [2.33, 8.22, 22.31], [0.62, 9.94, 23.19], [-0.33, 11.76, 23.26], [0.59, 7.87, 23.39], [-1.23, 3.39, 23.66], [-3.59, 6.12, 23.64], [-0.82, 6.23, 23.72], [0.5, 10.22, 37.74], [-3.15, 9.16, 37.04], [-0.91, 9.84, 35.06], [-4.52, 8.8, 34.3], [-2.39, 9.49, 32.24], [0.44, 10.27, 31.49], [-3.95, 9.0, 29.2], [-1.15, 9.91, 28.79], [-5.24, 8.73, 26.47], [-2.3, 9.58, 25.49], [0.21, 1.12, 37.74], [1.04, 7.34, 37.04], [3.29, 8.02, 35.06], [-0.32, 6.98, 34.3], [1.81, 7.67, 32.24], [0.15, 1.17, 31.49], [0.29, 7.35, 29.38], [3.18, 8.13, 28.71], [-1.35, 6.45, 25.92], [1.26, 7.91, 26.43], [-1.74, 6.58, 37.74], [-0.91, 12.8, 37.04], [-3.15, 6.2, 35.06], [-2.27, 12.44, 34.3], [-4.63, 5.85, 32.24], [-1.8, 6.63, 31.49], [-1.58, 12.81, 29.49], [-3.25, 6.13, 28.52], [1.48, 4.65, 26.17], [-2.07, 13.38, 25.98], [2.45, 4.76, 37.74], [-1.2, 3.7, 37.04], [1.04, 4.38, 35.06], [-2.57, 3.34, 34.3], [-0.44, 4.03, 32.24], [2.4, 4.81, 31.49], [-1.85, 3.68, 29.5], [0.92, 4.47, 28.93], [0.1, 11.26, 26.49], [-1.49, 3.22, 25.75]], "relaxed_positions_A": [[-3.37, 11.45, 7.06], [0.26, 4.27, 7.11], [3.08, 7.17, 7.19], [1.43, 2.59, 7.43], [1.54, 5.93, 7.56], [-4.84, 7.77, 7.39], [-1.07, 9.55, 8.55], [-2.04, 11.36, 8.69], [-1.21, 7.5, 8.84], [-3.71, 9.99, 9.08], [0.06, 5.82, 9.15], [2.69, 5.72, 9.26], [-2.41, 7.93, 10.61], [-5.06, 8.02, 10.69], [-2.05, 10.92, 10.78], [1.44, 6.25, 10.92], [-3.78, 9.68, 11.13], [1.44, 4.22, 11.37], [-0.31, 5.97, 12.1], [-1.19, 7.79, 12.41], [-0.3, 3.96, 12.6], [2.35, 6.59, 12.7], [0.93, 2.19, 12.81], [-2.56, 9.52, 12.87], [-2.42, 11.7, 14.26], [1.07, 4.47, 14.31], [-1.19, 7.35, 14.42], [-3.85, 9.97, 14.53], [2.35, 6.15, 14.72], [-3.85, 7.97, 15.03], [0.53, 2.43, 15.73], [-0.36, 4.26, 16.04], [-5.62, 7.71, 16.24], [-2.96, 10.33, 16.34], [0.93, 5.93, 16.45], [3.59, 5.98, 16.5], [-1.59, 8.16, 17.9], [-4.25, 8.22, 17.95], [-0.36, 3.81, 18.06], [2.3, 6.44, 18.16], [-2.96, 9.89, 18.36], [2.3, 4.44, 18.67], [0.53, 6.18, 19.38], [-5.69, 8.0, 19.67], [0.54, 4.16, 19.85], [3.19, 6.79, 19.98], [-4.39, 9.66, 20.08], [-1.73, 9.73, 20.14], [-1.56, 11.91, 21.51], [1.93, 4.63, 21.55], [-5.71, 7.66, 21.69], [-3.0, 10.17, 21.82], [3.23, 6.35, 22.05], [-3.03, 8.17, 22.3], [1.42, 2.64, 23.13], [0.53, 4.48, 23.21], [-4.74, 7.8, 23.45], [-2.06, 10.55, 23.6], [1.74, 6.15, 23.55], [-1.62, 13.47, 23.68], [-2.54, 4.17, 7.06], [-0.57, 11.55, 7.11], [-2.24, 7.17, 7.19], [0.6, 9.86, 7.43], [-3.78, 5.93, 7.56], [0.47, 7.77, 7.39], [-0.24, 2.27, 8.55], [-1.21, 4.09, 8.69], [4.11, 7.5, 8.84], [1.6, 9.99, 9.08], [-0.77, 13.1, 9.15], [-2.62, 5.72, 9.26], [2.91, 7.93, 10.61], [0.26, 8.02, 10.69], [-1.22, 3.64, 10.78], [-3.87, 6.25, 10.92], [1.54, 9.68, 11.13], [0.61, 11.5, 11.37], [-1.14, 13.25, 12.1], [-0.36, 0.51, 12.41], [-1.14, 11.24, 12.6], [-2.96, 6.59, 12.7], [0.1, 9.46, 12.81], [-1.73, 2.24, 12.87], [-1.59, 4.42, 14.26], [0.24, 11.75, 14.31], [4.13, 7.35, 14.42], [1.47, 9.97, 14.53], [-2.96, 6.15, 14.72], [1.47, 7.97, 15.03], [-0.31, 9.71, 15.73], [-1.19, 11.53, 16.04], [-0.3, 7.71, 16.24], [-2.13, 3.06, 16.34], [-4.39, 5.93, 16.45], [-1.73, 5.98, 16.5], [3.73, 8.16, 17.9], [1.07, 8.22, 17.95], [-1.19, 11.09, 18.06], [-3.02, 6.44, 18.16], [-2.13, 2.61, 18.36], [-3.02, 4.44, 18.67], [-4.78, 6.18, 19.38], [-0.37, 7.99, 19.66], [-0.29, 11.44, 19.85], [-2.13, 6.79, 19.99], [0.93, 9.66, 20.1], [-0.9, 2.47, 20.15], [-0.73, 4.65, 21.52], [-3.41, 4.64, 21.58], [-0.4, 7.64, 21.7], [-2.15, 2.93, 21.84], [-2.12, 6.34, 22.06], [2.31, 8.21, 22.3], [0.63, 9.94, 23.2], [-0.36, 11.78, 23.25], [0.6, 7.86, 23.41], [-1.22, 3.35, 23.64], [-3.56, 6.1, 23.65], [-0.82, 6.24, 23.77], [0.5, 10.19, 37.73], [-3.15, 9.13, 37.03], [-0.91, 9.8, 35.04], [-4.51, 8.77, 34.29], [-2.39, 9.46, 32.22], [0.45, 10.23, 31.47], [-4.02, 8.96, 29.08], [-1.19, 9.81, 28.83], [-5.37, 8.71, 26.41], [-2.38, 9.65, 25.53], [0.21, 1.09, 37.73], [1.05, 7.31, 37.03], [3.29, 7.98, 35.04], [-0.32, 6.95, 34.29], [1.81, 7.64, 32.22], [0.16, 1.13, 31.47], [0.36, 7.27, 29.5], [3.16, 8.2, 28.76], [-1.3, 6.09, 25.97], [0.73, 8.21, 26.62], [-1.74, 6.55, 37.73], [-0.9, 12.77, 37.03], [-3.15, 6.16, 35.04], [-2.27, 12.41, 34.29], [-4.63, 5.82, 32.22], [-1.8, 6.59, 31.47], [-1.56, 12.68, 29.52], [-3.24, 6.12, 28.57], [1.48, 4.47, 26.2], [-2.3, 13.38, 26.66], [2.46, 4.73, 37.73], [-1.2, 3.67, 37.03], [1.05, 4.34, 35.04], [-2.56, 3.31, 34.29], [-0.43, 4.0, 32.22], [2.4, 4.77, 31.47], [-1.88, 3.72, 29.5], [0.88, 4.43, 28.96], [-0.01, 11.39, 26.56], [-1.68, 3.04, 25.72]], "largest_force_eV_per_A": 0.079}, "notes_on_the_results": {"warnings": ["The joined cell has rearranged, moving an atom of Sn in Sn by 2.2 Å, and another search could end elsewhere."]}, "run_times": ["structure search with the learned potential PET-MAD and D3 (160 atoms): 526 s on 16 vCPUs (AMD EPYC).", "r²SCAN+rVV10 potentials and edges of a bulk crystal in our DFT code (12 atoms): 6 s on 16 vCPUs (AMD EPYC).", "HSE06 band edges of a bulk crystal in our DFT code (12 atoms): 7 s on 16 vCPUs (AMD EPYC).", "r²SCAN+rVV10 relaxation of a slab in our DFT code, 3 runs (40 to 160 atoms): 51 to 1,033 s each on 16 vCPUs (AMD EPYC, Intel Xeon).", "r²SCAN+rVV10 single point of a slab in our DFT code, 3 runs (40 to 160 atoms): 69 to 861 s each on 16 vCPUs (AMD EPYC, Intel Xeon)."]}